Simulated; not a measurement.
{"formula": "Ca2La3Sn4", "space_group": "P2_1/c", "property": "plasma frequency and Fermi velocity", "method": {"name": "r²SCAN", "program": "The DFT code and BoltzTraP2 26.3.1", "known_error": "In our tests on 28 metals, its plasma frequencies missed the measured ones by 13% in the median and were mostly too high, most of all in the magnets Fe and FeSn, at 1.7 and 2.6 times the measured."}, "notes": ["BoltzTraP2 interpolated the bands from 761 irreducible k-points. The sums over the Fermi surface are at 300 K, without spin–orbit coupling. The plasma frequency is Drude's, unscreened. All electrons are taken to have one mean free path λ, which isn't calculated. Correlations that make electrons heavier are left out.", "These are the figures of the magnetic order that is given, and can change much with that order.", "The remaining notes are on the crystal's structure and ground state.", "r²SCAN can give a metal moments that are too large, or that the real one lacks, and can choose the wrong order."], "caution": "The crystal's structure or ground state is in some doubt; see the notes after the results.", "structure": {"cell": {"a": 8.625, "b": 8.768, "c": 8.284, "beta": 105.74}, "sites": [["Ca", "4e", 0.3029, 0.1915, 0.4185], ["La", "2a", 0, 0, 0], ["La", "4e", 0.2586, 0.6707, 0.2467], ["Sn", "4e", 0.0076, 0.1263, 0.6247], ["Sn", "4e", 0.4124, 0.529, 0.6337]], "relaxed_in": "r²SCAN", "starting_structure": "a guess, made by putting other elements into a known structure and scaling its cell"}, "values": {"plasma_frequency_eV": 1.11, "rms_fermi_velocity_1e5_m_per_s": 1.75, "resistivity_times_mean_free_path_1e-16_ohm_m2": 77.0, "lowest_plasma_frequency_eV": 0.84, "highest_plasma_frequency_eV": 1.26, "resistivity_times_mean_free_path_along_best_axis_1e-16_ohm_m2": 62.9, "resistivity_times_mean_free_path_along_worst_axis_1e-16_ohm_m2": 126, "spin_polarisation_of_current_percent": 74}, "ground_state": {"method": "r²SCAN", "program": "dft", "energy_above_hull_meV_per_atom": 94, "magnetic_order": "ferromagnetic", "kind_of_order_is_decided_in_this_method": false}, "notes_on_the_results": {"notes": ["The plasma frequency is 1.26 eV along b, 1.18 at 16° from [10−1] and 0.84 at 14° from [101], with a root mean square of 1.11.", "The resistivity times λ is 62.9 × 10⁻¹⁶ Ω m² along b, 66.2 at 13° from [10−1] and 126 at 11° from [101], with a harmonic mean of 77.0.", "The mean plasma frequency is 1.04 eV for the majority spin and 0.40 eV for the minority spin, which add in squares. In these sums the two spins have 0.41 and 0.11 states per eV and atom, with root-mean-square velocities of 1.83 and 1.38 × 10⁵ m/s. With one relaxation time, the current's spin polarisation is 74%, in favour of the majority spin.", "The remaining notes are on the crystal's structure and ground state.", "The magnetic order is undecided, since a rougher run with opposed spins, which are slight within the atomic spheres, ended near or below parallel spins and wasn't followed up."]}, "run_times": {"this_property": ["r²SCAN single point with band energies, 8 runs (18 atoms, 144 k-points, spin-polarised): from 1.9 min (bands at 111 k-points) to 3.3 min (bands at 320 k-points) on 16 vCPUs, summing to 20 min.", "BoltzTraP2, band interpolation and Boltzmann transport, 4 runs (18 atoms, 17 bands): from 2 s (44 irreducible k-points) to 5 s (761 irreducible k-points) on 4 vCPUs (Intel Xeon), summing to 14 s.", "Together these used 5.4 vCPU-hours."]}}